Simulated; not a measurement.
{"material": "Al0.75Sc0.25N with Ca on 12.5% of the cation sites and compensating vacancies on 4.17% of the N sites, stress-free", "wanted": "its permittivity, stiffness and piezoelectric constants", "series": ["Wurtzites with 6 Ca on cation sites and 2 anion vacancies, in a cell of 48 formula units, stress-free: the host changes", "Al0.75Sc0.25N with 6 X on cation sites and 2 anion vacancies, in a cell of 48 formula units, stress-free: the element X changes", "Al0.75Sc0.25N with 3n Ca on cation sites and n anion vacancies, in a cell of 48 formula units, stress-free: the number n changes"], "method": "Plane-wave PAW DFT, at 0 K, in a neutral periodic cell of 48 formula units, Al30Sc12Ca6N46, with a smooth cutoff centred at 570 eV (510 in HSE06). Structures were searched with the learned potential PET-MAD, and relaxed on the forces of r²SCAN+rVV10. The cations are in one fixed quasi-random arrangement. Vacancies and guest anions are on the lowest sites that a search of the stress-free phase found. The cell's a and c are relaxed, and it keeps its hexagonal shape.", "phases": {"wurtzite": {"not_found": "It had 2 of its 24 columns turn over. It ended with a mean buckling of 0.4 Å, 1 column flat, and its atoms 0.23 Å rms sideways from their sites."}}, "run_times": ["one phase's search with PET-MAD, and its r²SCAN+rVV10 relaxations, 2 runs (94 atoms): 750 to 1,776 s each on 8 vCPUs (AMD EPYC).", "r²SCAN+rVV10 relaxations and responses to fields and strains, for 1 phase, in the DFT code (94 atoms): 1,302 s on 16 vCPUs (Intel Xeon).", "the phases relaxed again in r²SCAN, in the DFT code, with steps from PET-MAD (94 atoms): 83 s on 8 vCPUs (Intel Xeon).", "the phases relaxed again in PBEsol, in the DFT code, with steps from PET-MAD (94 atoms): 98 s on 8 vCPUs (Intel Xeon).", "the phases relaxed again in LDA, in the DFT code, with steps from PET-MAD (94 atoms): 69 s on 8 vCPUs (Intel Xeon).", "HSE06 relaxations and responses to fields and strains, for 1 phase, in the DFT code (94 atoms): 5,911 s on 16 vCPUs (Intel Xeon)."]}